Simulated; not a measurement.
{"series": "Wet etching by HO₂⁻, keeping its O–O bond, with 3 further water molecules: Si(OH)₂R–NHSiH₃", "what_changes": "the group R on the centre", "about": "These values are gathered from the members' own records, and the series may have further members that aren't given here. A pair of members is compared in the methods that have both. The methods disagree on it if two put it in opposite orders, each by more than any stated margin, and it's otherwise too close to tell if one is within that margin. Signs are counted likewise. A percentage is null where the mean size is within the margin. Agreement between methods doesn't show that they're right.", "quantities": [{"quantity": "the free-energy barrier at 25 °C, in kJ/mol, as the largest rise from the separate reactants, their complex or an intermediate", "methods_and_checks": ["Each cluster is a free molecule, whose name gives the bond that breaks after a dash, or as atoms 1 and 2 of its SMILES, and one step's rate isn't a film's etch rate. The functionals' values are def2-TZVPD single points by PySCF 2.15.1, in SMD water unless another continuum is named, on B3LYP-D4's structures, which a learned potential proposed, and with B3LYP-D4's vibrations. Any CCSD(T) is Psi4 1.11's DLPNO, with MP2's correction to the basis limit and ωB97M-V's solvation. The separate reactants are the cluster alone, and the etchant with its waters, each at 1 mol/L but for water, which is pure. Every method's barrier is along the path whose top is the lowest found by ωB97M-V, though it may start from a minimum beside that path, and every method's highest free energy is on that same path, which needn't be the lowest by the other methods. These calculations missed their check against measurements. ωB97M-V's barriers are 13 kJ/mol (17%) off on average for molecules in water, and order 49 of 53 clearly different pairs rightly, but its differences are about as far off as the measured ones are large. Against films' etch rates it's 27 kJ/mol (30%) off for Si, Ge and their compounds, and 44 (54%) too low for metals' oxides. It orders only 24 of 35 clear pairs of films rightly, and wrongly makes nitride faster than silica in dilute HF, and Ge slower than Si in H₂O₂."], "members": [{"member": "SiH(OH)₂–NHSiH₃", "note": "Associative.", "ωB97M-V": 38.7, "PBE0-D3(BJ)": 39.9, "r²SCAN-D4": 34.9, "LC-ωPBE-D3(BJ)": 39.4, "CCSD(T)": 39.7, "ωB97M-V in C-PCM": 39.6}, {"member": "Si(CH₂SiH₃)(OH)₂–NHSiH₃", "note": "Associative.", "ωB97M-V": 65.1, "PBE0-D3(BJ)": 60.8, "r²SCAN-D4": 52.6, "LC-ωPBE-D3(BJ)": 68.2, "ωB97M-V in C-PCM": 64.3}, {"member": "SiCl(OH)₂–NHSiH₃", "note": "Associative.", "ωB97M-V": 64.5, "PBE0-D3(BJ)": 54.5, "r²SCAN-D4": 46.6, "LC-ωPBE-D3(BJ)": 54.4, "CCSD(T)": 65.8, "ωB97M-V in C-PCM": 67.6}, {"member": "Si(OPO(OH)₂)(OH)₂–NHSiH₃", "note": "Associative.", "ωB97M-V": 56.1, "PBE0-D3(BJ)": 57.7, "r²SCAN-D4": 44.9, "LC-ωPBE-D3(BJ)": 51.7, "ωB97M-V in C-PCM": 69.5}, {"member": "Si(OSi(OH)₃)(OH)₂–NHSiH₃", "note": "Associative.", "ωB97M-V": 41.3, "PBE0-D3(BJ)": 44.8, "r²SCAN-D4": 37.2, "LC-ωPBE-D3(BJ)": 41.2, "ωB97M-V in C-PCM": 42.6}], "agreement": {"margin": 4.0, "all methods": {"on_each_member's_sign": {"agree": 5, "disagree": 0}, "on_each_pair's_order": {"agree": 6, "disagree": 1, "too_close_to_tell": 3}}, "PBE0-D3(BJ) against ωB97M-V": {"on_each_member's_sign": {"agree": 5, "disagree": 0}, "on_each_pair's_order": {"agree": 6, "disagree": 0, "too_close_to_tell": 4}, "mean_difference": -1.6, "mean_absolute_difference_as_percent_of_the_mean_size": 7.8, "mean_absolute_difference_in_changes_between_members_as_percent_of_their_mean_size": 43.3}, "r²SCAN-D4 against ωB97M-V": {"on_each_member's_sign": {"agree": 5, "disagree": 0}, "on_each_pair's_order": {"agree": 7, "disagree": 0, "too_close_to_tell": 3}, "mean_difference": -9.9, "mean_absolute_difference_as_percent_of_the_mean_size": 18.6, "mean_absolute_difference_in_changes_between_members_as_percent_of_their_mean_size": 48.2}, "LC-ωPBE-D3(BJ) against ωB97M-V": {"on_each_member's_sign": {"agree": 5, "disagree": 0}, "on_each_pair's_order": {"agree": 7, "disagree": 0, "too_close_to_tell": 3}, "mean_difference": -2.16, "mean_absolute_difference_as_percent_of_the_mean_size": 6.9, "mean_absolute_difference_in_changes_between_members_as_percent_of_their_mean_size": 41.4}, "ωB97M-V in C-PCM against ωB97M-V": {"on_each_member's_sign": {"agree": 5, "disagree": 0}, "on_each_pair's_order": {"agree": 6, "disagree": 1, "too_close_to_tell": 3}, "mean_difference": 3.58, "mean_absolute_difference_as_percent_of_the_mean_size": 7.3, "mean_absolute_difference_in_changes_between_members_as_percent_of_their_mean_size": 40.3}, "CCSD(T) against ωB97M-V": {"on_each_member's_sign": {"agree": 2, "disagree": 0}, "on_each_pair's_order": {"agree": 1, "disagree": 0}, "mean_difference": 1.15, "mean_absolute_difference_as_percent_of_the_mean_size": 2.2, "mean_absolute_difference_in_changes_between_members_as_percent_of_their_mean_size": 1.2}}}, {"quantity": "the path's highest free energy above the separate reactants at 25 °C, in kJ/mol", "methods_and_checks": ["Each cluster is a free molecule, whose name gives the bond that breaks after a dash, or as atoms 1 and 2 of its SMILES, and one step's rate isn't a film's etch rate. The functionals' values are def2-TZVPD single points by PySCF 2.15.1, in SMD water unless another continuum is named, on B3LYP-D4's structures, which a learned potential proposed, and with B3LYP-D4's vibrations. Any CCSD(T) is Psi4 1.11's DLPNO, with MP2's correction to the basis limit and ωB97M-V's solvation. The separate reactants are the cluster alone, and the etchant with its waters, each at 1 mol/L but for water, which is pure. Every method's barrier is along the path whose top is the lowest found by ωB97M-V, though it may start from a minimum beside that path, and every method's highest free energy is on that same path, which needn't be the lowest by the other methods. These calculations missed their check against measurements. ωB97M-V's barriers are 13 kJ/mol (17%) off on average for molecules in water, and order 49 of 53 clearly different pairs rightly, but its differences are about as far off as the measured ones are large. Against films' etch rates it's 27 kJ/mol (30%) off for Si, Ge and their compounds, and 44 (54%) too low for metals' oxides. It orders only 24 of 35 clear pairs of films rightly, and wrongly makes nitride faster than silica in dilute HF, and Ge slower than Si in H₂O₂."], "members": [{"member": "SiH(OH)₂–NHSiH₃", "ωB97M-V": 38.7, "PBE0-D3(BJ)": 36.1, "r²SCAN-D4": 28.9, "LC-ωPBE-D3(BJ)": 39.4, "CCSD(T)": 39.7, "ωB97M-V in C-PCM": 36.3}, {"member": "Si(CH₂SiH₃)(OH)₂–NHSiH₃", "ωB97M-V": 65.1, "PBE0-D3(BJ)": 60.5, "r²SCAN-D4": 49.0, "LC-ωPBE-D3(BJ)": 68.2, "ωB97M-V in C-PCM": 62.2}, {"member": "SiCl(OH)₂–NHSiH₃", "ωB97M-V": 41.4, "PBE0-D3(BJ)": 36.8, "r²SCAN-D4": 28.3, "LC-ωPBE-D3(BJ)": 44.2, "CCSD(T)": 46.2, "ωB97M-V in C-PCM": 30.8}, {"member": "Si(OPO(OH)₂)(OH)₂–NHSiH₃", "ωB97M-V": -21.0, "PBE0-D3(BJ)": -27.5, "r²SCAN-D4": -40.5, "LC-ωPBE-D3(BJ)": -22.8, "ωB97M-V in C-PCM": -15.6}, {"member": "Si(OSi(OH)₃)(OH)₂–NHSiH₃", "ωB97M-V": 35.3, "PBE0-D3(BJ)": 30.0, "r²SCAN-D4": 19.2, "LC-ωPBE-D3(BJ)": 38.1, "ωB97M-V in C-PCM": 26.2}], "agreement": {"margin": 4.0, "all methods": {"on_each_member's_sign": {"agree": 5, "disagree": 0}, "on_each_pair's_order": {"agree": 8, "disagree": 1, "too_close_to_tell": 1}}, "PBE0-D3(BJ) against ωB97M-V": {"on_each_member's_sign": {"agree": 5, "disagree": 0}, "on_each_pair's_order": {"agree": 8, "disagree": 0, "too_close_to_tell": 2}, "mean_difference": -4.72, "mean_absolute_difference_as_percent_of_the_mean_size": 11.7, "mean_absolute_difference_in_changes_between_members_as_percent_of_their_mean_size": 4.8}, "r²SCAN-D4 against ωB97M-V": {"on_each_member's_sign": {"agree": 5, "disagree": 0}, "on_each_pair's_order": {"agree": 8, "disagree": 0, "too_close_to_tell": 2}, "mean_difference": -14.9, "mean_absolute_difference_as_percent_of_the_mean_size": 37.0, "mean_absolute_difference_in_changes_between_members_as_percent_of_their_mean_size": 12.6}, "LC-ωPBE-D3(BJ) against ωB97M-V": {"on_each_member's_sign": {"agree": 5, "disagree": 0}, "on_each_pair's_order": {"agree": 8, "disagree": 0, "too_close_to_tell": 2}, "mean_difference": 1.52, "mean_absolute_difference_as_percent_of_the_mean_size": 5.6, "mean_absolute_difference_in_changes_between_members_as_percent_of_their_mean_size": 6.7}, "ωB97M-V in C-PCM against ωB97M-V": {"on_each_member's_sign": {"agree": 5, "disagree": 0}, "on_each_pair's_order": {"agree": 8, "disagree": 0, "too_close_to_tell": 2}, "mean_difference": -3.92, "mean_absolute_difference_as_percent_of_the_mean_size": 15.1, "mean_absolute_difference_in_changes_between_members_as_percent_of_their_mean_size": 21.7}, "CCSD(T) against ωB97M-V": {"on_each_member's_sign": {"agree": 2, "disagree": 0}, "on_each_pair's_order": {"agree": 0, "disagree": 0, "too_close_to_tell": 1}, "mean_difference": 2.9, "mean_absolute_difference_as_percent_of_the_mean_size": 7.2, "mean_absolute_difference_in_changes_between_members_as_percent_of_their_mean_size": null}}}]}